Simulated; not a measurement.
{"formula": "MgHfF6", "space_group": "R-3", "property": "elastic stiffness", "method": {"name": "r²SCAN, from the stresses under strains of about 1% with the atoms relaxed, at 0 K", "program": "dft", "known_error": "In our tests of r²SCAN on semiconductors and insulators without moments, the bulk modulus was typically 6% from the measured one (167 crystals), and the shear modulus 4%, mostly too high (57)."}, "notes": ["The constants are the independent ones, in Voigt's notation, with x along a and y in the plane of a and b.", "The first three moduli are a polycrystal's, as Hill's means of Reuss's and Voigt's bounds, and they give the sound speeds and the Debye temperature. The hydrostatic bulk modulus is a single crystal's, in the limit of zero pressure. The minimum conductivity is Cahill's estimate of what vibrations alone would carry in the same solid fully disordered, at high temperature, and isn't the crystal's.", "An elastically stable crystal can still have unstable vibrations.", "The values leave out spin–orbit coupling.", "The remaining notes are on the crystal's structure and ground state.", "The gap of a halide in r²SCAN is typically 25 to 35% too narrow, by our tests."], "caution": "Some of these results are doubtful; see the notes after them.", "values": {"bulk_modulus_GPa": 11.6, "shear_modulus_GPa": 24.6, "young_modulus_GPa": 43.2, "poisson_ratio": -0.12, "elastically_stable": true, "elastic_constants_GPa": {"C11": 43.6, "C12": -28.1, "C13": 9.7, "C33": 69.4, "C44": 29.6, "C14": -14.9, "C15": -0.6}, "density_g_per_cm3": 4.37, "hydrostatic_bulk_modulus_GPa": 7.7, "bulk_modulus_bounds_GPa": [7.7, 15.5], "shear_modulus_bounds_GPa": [19.2, 30.0], "universal_anisotropy_index": 3.8, "bulk_over_shear_modulus": 0.47, "young_moduli_along_x_y_z_GPa": [20.9, 20.9, 57.3], "linear_compressibilities_along_x_y_z_per_TPa": [67.3, 67.3, -4.39], "longitudinal_sound_speed_km_per_s": 3.19, "transverse_sound_speed_km_per_s": 2.37, "mean_sound_speed_km_per_s": 2.55, "debye_temperature_K": 308, "minimum_lattice_thermal_conductivity_W_per_m_K": 0.72}, "structure": {"cell": {"a": 5.497, "c": 13.787}, "sites": [["Mg", "3a", 0, 0, 0], ["Hf", "3b", 0, 0, 0.5], ["F", "18f", 0.0021, 0.4387, 0.7496]], "relaxed_in": "r²SCAN", "starting_structure": "a guess, made by putting other elements into another crystal's structure, and relaxing or resizing it with learned potentials"}, "ground_state": {"method": "r²SCAN", "program": "dft", "energy_above_hull_meV_per_atom": 0, "magnetic_order": "none"}, "notes_on_the_results": {"notes": ["The crystal is so anisotropic that its polycrystal's moduli are only a rough guide."]}, "run_times": {"this_property": ["r²SCAN relaxation in a fixed cell for the elastic constants, 4 runs (8 atoms, 162 k-points): from 11 s (4 steps) to 17 s (5 steps) on 16 vCPUs (AMD EPYC), summing to 53 s.", "r²SCAN relaxation in a fixed cell for the elastic constants (8 atoms, 162 k-points, 1 step): 9 s on 4 vCPUs (AMD EPYC).", "Together these used 15 vCPU-minutes."]}}